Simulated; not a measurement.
{"series": "Ordered monolayers: R = 1H,1H,2H,2H-perfluorodecyl; bare RuAl(110); 2.28 molecules per nm²", "what_changes": "the head", "about": "These values are gathered from the members' own records, and the series may have further members that aren't given here. A pair of members is compared in the methods that have both. The methods disagree on it if two put it in opposite orders, each by more than any stated margin, and it's otherwise too close to tell if one is within that margin. Signs are counted likewise. A percentage is null where the mean size is within the margin. Agreement between methods doesn't show that they're right.", "quantities": [{"quantity": "the energy of the equation, per molecule, in eV"}, {"quantity": "the change of work function, in eV", "members": [{"member": "R–COOH → RCOO* + ½ H₂", "rev-vdW-DF2": -0.45, "r²SCAN+rVV10": -0.5, "optB88-vdW": -0.43, "BEEF-vdW": -0.37}, {"member": "R–C≡CH → RCC* + ½ H₂", "rev-vdW-DF2": -0.04, "r²SCAN+rVV10": -0.05, "optB88-vdW": -0.02, "BEEF-vdW": 0.05}, {"member": "R–NH₂ → RNH₂*", "rev-vdW-DF2": -0.96, "r²SCAN+rVV10": -1.0, "optB88-vdW": -0.94, "BEEF-vdW": -0.88}, {"member": "R–OH → RO* + ½ H₂", "rev-vdW-DF2": -0.8, "r²SCAN+rVV10": -0.83, "optB88-vdW": -0.79, "BEEF-vdW": -0.72}, {"member": "R–PO(OH)₂ → RPO₃* + H₂", "optB88-vdW": 0.3}, {"member": "R–PO(OH)₂ → RPO₃H* + ½ H₂", "rev-vdW-DF2": -1.36, "r²SCAN+rVV10": -1.42, "optB88-vdW": -1.35, "BEEF-vdW": -1.28}, {"member": "R–SO₃H → RSO₃* + ½ H₂", "rev-vdW-DF2": -0.29, "r²SCAN+rVV10": -0.31, "optB88-vdW": -0.27, "BEEF-vdW": -0.19}]}]}